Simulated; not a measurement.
{"property": "how strain changes a point defect's energies", "host": "germanium", "formula": "Ge", "defect": "Hg on a site of Ge", "symbol": "Hg_Ge", "method": "Plane-wave PAW DFT, in a supercell of 256 sites with one k-point away from Γ, Gaussian smearing of 0.01 eV and no symmetry, at 0 K and without vibrations, dispersion or spin–orbit coupling. Each charge starts from its own lowest site, structure and spin, which a search of many sites, rebonded shapes and random moves had found in r²SCAN and HSE06, without strain. Other low shapes or spins were tried again here, and any that came lower was taken. HSE06 relaxed the atoms to 0.005 eV/Å without strain, and to 0.01 at each strain of the series. DD-r²SCAN and r²SCAN each moved the atoms again, without strain. Each method has its own lattice and elastic constants, and its cutoff's middle is 390 eV in HSE06, 450 eV in DD-r²SCAN and 450 eV in r²SCAN. DD-r²SCAN is a dielectric-dependent global hybrid on r²SCAN, whose 5.8% of exact exchange is the inverse of r²SCAN's optical permittivity. Each relaxed cell was searched for lower electronic states, with an open shell's net spin held. A strained one starts from the unstrained structure and magnetic order, so another form may come lower under strain. Dipoles come from the stress less the perfect supercell's, averaged over the defect's own symmetry. Charged formation energies have Kumagai and Oba's correction, with r²SCAN's static permittivity and its slope in the strain. Their dipoles take the band edge's own slope, in place of the program's estimated offset.", "known_error": "Against measurements, and as a share of their mean size, HSE06 missed the volumes of 12 dopants in Si, Ge, GaAs and diamond by 20% on average, the pressure shifts of 16 levels in Si, Ge, GaAs and InP by 19%, and the traceless dipoles of 6 defects in Si and diamond by 26%, with every clear sign right. Most of those levels' shifts are largely the band's own. No other host was checked, and so no oxide or nitride.", "definitions": "Strain and stress are positive in tension. The conventional cell's a lies along x and its b in the plane of x and y, and tensors are listed as xx, yy, zz, yz, xz and xy. The elastic dipole is minus the formation energy's slope in the strain, with the atoms' chemical potentials fixed. The relaxation volume is that energy's slope in the pressure, where 1 Å³ is 6.24 meV/GPa. It's the crystal's change of volume at a fixed number of sites. An atom's listed neighbours are only its nearest, and may leave out bonds that are over about a tenth longer. A charged defect's values depend on where its electrons go, and have the Fermi level tied to the valence band's top unless they name the conduction band. Where a strain splits either edge, dipoles and slopes take its mean, while the series takes the highest valence state and the lowest conduction one. Germanium's gap and conduction edge are taken at L, as in the real crystal, though a method can put Γ lower. Under biaxial strain the crystal is a film on the named plane with a free face, and under uniaxial stress a bar along the named direction with free sides, both by linear elasticity. Slopes are for the printed orientation under each equivalent plane or direction. The series takes at each sign the one that lowers the energy most, as if the defect could turn. Each charge is oriented and turned by itself, so the difference of two charges' printed slopes needn't be a level's.", "notes": ["In this host relaxation volumes, and the slopes that follow from them, depend on the supercell's size. In r²SCAN a larger supercell changed 9 of 13 tested states' relaxation volumes in this host by 12 to 36%.", "At the charge 0: Another spin lay close in the search, so the spin is uncertain.", "At a biaxial strain of +1% in HSE06, the charge 0 may have changed its form, as its energy is 15 meV lower than the stresses account for."], "host_crystal": {"space_group": "Fd-3m", "a_b_c_Å": {"HSE06": [5.686, 5.686, 5.686], "DD-r²SCAN": [5.667, 5.667, 5.667], "r²SCAN": [5.676, 5.676, 5.676]}, "volume_per_atom_Å3": {"HSE06": 22.98, "DD-r²SCAN": 22.75, "r²SCAN": 22.86}, "bulk_modulus_GPa": {"HSE06": 72, "DD-r²SCAN": 74, "r²SCAN": 72}, "elastic_constants_in_HSE06_GPa": {"C11": 128, "C12": 44, "C44": 68}, "band_gap_eV": {"HSE06": 0.74, "DD-r²SCAN": 0.67, "r²SCAN": 0.43}, "gap_under_pressure_meV_per_GPa": {"HSE06": 50.6, "DD-r²SCAN": 48.3, "r²SCAN": 46.5}, "dipole_to_add_per_unit_charge_for_the_conduction_band_in_HSE06_eV": [3.7, 3.7, 3.7, 0.0, 0.0, 0.0]}, "states": [{"charge": 0, "net_spin_μB": 2, "structure_in_HSE06": {"point_group_within_0.04_Å": "3m", "in_words": "One Hg has 4 Ge at 2.50 to 2.59 Å, and lies on a site of Ge, which in the perfect crystal has 4 neighbours at a mean 2.46 Å. The largest moments, in μB, are 0.23 on Hg, 0.18 on Ge, 0.18 on Ge and 0.17 on Ge.", "nearest_atoms_Å": ["Hg 0.00 0.00 0.00", "Ge 1.44 1.45 -1.45", "Ge 1.39 -1.54 1.54", "Ge -1.54 1.40 1.54", "Ge -1.54 -1.54 -1.40"]}, "Bader_charges_and_volumes_in_HSE06": "Hg -0.29 e and 28.6 Å³", "elastic_dipole_eV": {"HSE06": [4.8, 4.8, 4.8, -2.6, -2.6, 2.6], "DD-r²SCAN": [4.7, 4.7, 4.7, -2.6, -2.6, 2.6], "r²SCAN": [4.6, 4.6, 4.6, -2.6, -2.6, 2.6]}, "relaxation_volume_Å3": {"HSE06": 10.6, "DD-r²SCAN": 10.2, "r²SCAN": 10.3}, "slopes_of_the_formation_energy": {"meV_per_%_of_biaxial_strain": {"(0 0 1), (0 1 0), (1 0 0)": {"HSE06": -62, "DD-r²SCAN": -61, "r²SCAN": -60}}, "meV_per_%_of_strain_under_uniaxial_stress": {"[1 1 0], [1 0 -1], [0 1 -1]": {"HSE06": -57, "DD-r²SCAN": -57, "r²SCAN": -56}, "[1 -1 0], [0 1 1], [1 0 1]": {"HSE06": -4, "DD-r²SCAN": -3, "r²SCAN": -3}}}}, {"charge": -1, "net_spin_μB": 1, "structure_in_HSE06": {"point_group_within_0.04_Å": "3m", "in_words": "One Hg has 4 Ge at 2.52 to 2.62 Å, and lies on a site of Ge, which in the perfect crystal has 4 neighbours at a mean 2.46 Å. The largest moments, in μB, are 0.22 on Ge and 0.12 on Hg.", "nearest_atoms_Å": ["Hg 0.00 0.00 0.00", "Ge 1.40 1.40 -1.55", "Ge 1.40 -1.55 1.40", "Ge -1.55 1.40 1.40", "Ge -1.51 -1.51 -1.51"]}, "Bader_charges_and_volumes_in_HSE06": "Hg -0.31 e and 28.3 Å³", "elastic_dipole_eV": {"HSE06": [4.9, 4.9, 4.9, -2.5, -2.5, -2.5], "DD-r²SCAN": [4.8, 4.8, 4.8, -2.6, -2.6, -2.6], "r²SCAN": [4.7, 4.7, 4.7, -2.5, -2.5, -2.5]}, "relaxation_volume_Å3": {"HSE06": 10.9, "DD-r²SCAN": 10.5, "r²SCAN": 10.6}, "relaxation_volume_with_the_Fermi_level_at_the_conduction_band_Å3": {"HSE06": 2.8, "DD-r²SCAN": 2.8, "r²SCAN": 3.1}, "slopes_of_the_formation_energy": {"meV_per_%_of_biaxial_strain": {"(0 0 1), (0 1 0), (1 0 0)": {"HSE06": -64, "DD-r²SCAN": -63, "r²SCAN": -62}}, "meV_per_%_of_strain_under_uniaxial_stress": {"[1 1 0], [0 1 1], [1 0 1]": {"HSE06": -6, "DD-r²SCAN": -5, "r²SCAN": -5}, "[1 -1 0], [1 0 -1], [0 1 -1]": {"HSE06": -57, "DD-r²SCAN": -57, "r²SCAN": -56}}}}, {"charge": -2, "net_spin_μB": 0, "structure_in_HSE06": {"point_group_within_0.04_Å": "-43m", "in_words": "One Hg has 4 Ge at 2.51 Å, and lies on a site of Ge, which in the perfect crystal has 4 neighbours at a mean 2.46 Å.", "nearest_atoms_Å": ["Hg 0.00 0.00 0.00", "Ge 1.45 -1.45 -1.45", "Ge -1.45 1.45 -1.45", "Ge -1.45 -1.45 1.45", "Ge 1.45 1.45 1.45"]}, "Bader_charges_and_volumes_in_HSE06": "Hg -0.34 e and 28.0 Å³", "elastic_dipole_eV": {"HSE06": [5.7, 5.7, 5.7, 0.0, 0.0, 0.0], "DD-r²SCAN": [5.6, 5.6, 5.6, 0.0, 0.0, 0.0], "r²SCAN": [5.4, 5.4, 5.4, 0.0, 0.0, 0.0]}, "relaxation_volume_Å3": {"HSE06": 12.6, "DD-r²SCAN": 12.1, "r²SCAN": 12.2}, "relaxation_volume_with_the_Fermi_level_at_the_conduction_band_Å3": {"HSE06": -3.6, "DD-r²SCAN": -3.3, "r²SCAN": -2.7}, "slopes_of_the_formation_energy": {"meV_per_%_of_biaxial_strain": {"(0 0 1), (0 1 0), (1 0 0)": {"HSE06": -74, "DD-r²SCAN": -73, "r²SCAN": -71}}, "meV_per_%_of_strain_under_uniaxial_stress": {"[1 1 0], [1 -1 0], [1 0 -1], [0 1 1], [1 0 1], [0 1 -1]": {"HSE06": -36, "DD-r²SCAN": -36, "r²SCAN": -35}}}}], "levels": [{"transition": "(0/-1)", "above_the_valence_band_eV": {"HSE06": 0.12, "DD-r²SCAN": 0.11, "r²SCAN": 0.04}, "growth_of_its_distance_from_the_valence_band_meV_per_GPa": {"HSE06": 2, "DD-r²SCAN": 2, "r²SCAN": 2}, "growth_of_its_distance_from_the_conduction_band_meV_per_GPa": {"HSE06": 49, "DD-r²SCAN": 46, "r²SCAN": 45}}, {"transition": "(-1/-2)", "above_the_valence_band_eV": {"HSE06": 0.31, "DD-r²SCAN": 0.3, "r²SCAN": 0.21}, "growth_of_its_distance_from_the_valence_band_meV_per_GPa": {"HSE06": 10, "DD-r²SCAN": 10, "r²SCAN": 10}, "growth_of_its_distance_from_the_conduction_band_meV_per_GPa": {"HSE06": 40, "DD-r²SCAN": 38, "r²SCAN": 37}}], "agreement_of_the_methods": "Each of the defect's volumes and slopes has 3 methods. Of the 14 that aren't close to zero, they agree on every sign, and their range is a median 4% of the largest size. They agree on the order of the charges' volumes.", "series_in_HSE06": {"hydrostatic_pressure": {"volume_change_%": [-1.5, 0.0, 1.5], "pressure_GPa": [1.13, 0.0, -1.04], "band_gap_eV": [0.796, 0.74, 0.686], "charge_0": {"change_in_formation_energy_meV": [72, 0, -71], "mean_distance_from_Hg_to_its_4_nearest_Ge_Å": [2.555, 2.568, 2.581]}, "charge_-1": {"change_in_formation_energy_meV": [74, 0, -74], "mean_distance_from_Hg_to_its_4_nearest_Ge_Å": [2.531, 2.543, 2.555]}, "charge_-2": {"change_in_formation_energy_meV": [85, 0, -84], "mean_distance_from_Hg_to_its_4_nearest_Ge_Å": [2.503, 2.514, 2.527]}, "(0/-1)_above_the_valence_band_eV": [0.124, 0.122, 0.119], "(-1/-2)_above_the_valence_band_eV": [0.324, 0.313, 0.302]}, "biaxial_strain_on_(0 0 1)_unless_another_is_named": {"strain_%": [-2.0, -1.0, 0.0, 1.0, 2.0], "stress_GPa": [-3.05, -1.47, 0.0, 1.36, 2.62], "volume_change_per_unit_strain": 1.3, "band_gap_eV": [0.715, 0.735, 0.74, 0.598, 0.45], "rise_of_the_valence_top_beyond_its_mean_slope_meV": [101, 48, 0, 91, 179], "what_spin–orbit_coupling_would_add_to_that_rise_meV": [1, 0, 0, -35, -54], "charge_0": {"change_in_formation_energy_meV": [-25, 8, 0, -96, -201], "mean_distance_from_Hg_to_its_4_nearest_Ge_Å": [2.54, 2.552, 2.568, 2.58, 2.59]}, "charge_-1": {"change_in_formation_energy_meV": [-52, -13, 0, -190, -402], "mean_distance_from_Hg_to_its_4_nearest_Ge_Å": [2.52, 2.53, 2.543, 2.547, 2.557]}, "charge_-2": {"change_in_formation_energy_meV": [-65, -25, 0, -257, -513], "mean_distance_from_Hg_to_its_4_nearest_Ge_Å": [2.496, 2.505, 2.514, 2.524, 2.534]}, "(0/-1)_above_the_valence_band_eV": [0.095, 0.101, 0.122, 0.028, -0.079], "notes": ["At +2%, (0/-1) lies in the valence band, so the charge 0 isn't stable in the gap there, though the supercell holds it."], "(-1/-2)_above_the_valence_band_eV": [0.3, 0.301, 0.313, 0.245, 0.202]}, "uniaxial_stress_along_[1 1 0]_unless_another_is_named": {"strain_%": [-1.0, 0.0, 1.0], "stress_GPa": [-1.42, 0.0, 1.35], "volume_change_per_unit_strain": 0.64, "band_gap_eV": [0.639, 0.74, 0.616], "rise_of_the_valence_top_beyond_its_mean_slope_meV": [68, 0, 44], "what_spin–orbit_coupling_would_add_to_that_rise_meV": [-27, 0, -12], "charge_0": {"direction": ["[1 -1 0]", null, "[1 1 0]"], "change_in_formation_energy_meV": [-1, 0, -82], "mean_distance_from_Hg_to_its_4_nearest_Ge_Å": [2.562, 2.568, 2.574]}, "charge_-1": {"direction": ["[1 1 0]", null, "[1 -1 0]"], "change_in_formation_energy_meV": [-88, 0, -101], "mean_distance_from_Hg_to_its_4_nearest_Ge_Å": [2.535, 2.543, 2.548]}, "charge_-2": {"change_in_formation_energy_meV": [-102, 0, -125], "mean_distance_from_Hg_to_its_4_nearest_Ge_Å": [2.51, 2.514, 2.519]}, "(0/-1)_above_the_valence_band_eV": [0.035, 0.122, 0.103], "(-1/-2)_above_the_valence_band_eV": [0.3, 0.313, 0.289]}}, "run_times": ["r²SCAN relaxation and search for lower states of the perfect supercell, in the DFT code (256 atoms): 252 s on 32 vCPUs (AMD EPYC).", "r²SCAN relaxation, in the DFT code (256 atoms): 642 s on 32 vCPUs (AMD EPYC 9755).", "r²SCAN relaxation, in the DFT code (256 atoms): 1,013 s on 16 vCPUs (AMD EPYC 9755).", "HSE06 relaxation and search for lower states of the perfect supercell, in the DFT code (256 atoms): 84 s on one H200.", "HSE06 relaxation, in the DFT code, 2 runs (256 atoms): 23 to 45 s each on one H100.", "HSE06 relaxation and search for lower states, in the DFT code, 4 runs (256 atoms): 93 to 170 s each on one H100.", "HSE06 relaxations and searches for lower states under strain of the perfect supercell, in the DFT code, 4 runs (256 atoms): 146 to 266 s each on one H200.", "HSE06 relaxations and searches for lower states under strain, in the DFT code, 3 runs (256 atoms): 682 to 860 s each on one H100.", "DD-r²SCAN relaxation and search for lower states of the perfect supercell, in the DFT code (256 atoms): 108 s on one H200.", "DD-r²SCAN relaxation and search for lower states, in the DFT code, 3 runs (256 atoms): 120 to 200 s each on one H100.", "r²SCAN relaxation and search for lower states, in the DFT code, 3 runs (256 atoms): 305 to 1,125 s each on 32 vCPUs (AMD EPYC)."]}